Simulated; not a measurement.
{"title": "Mg (adatom) + Ga (top layer) → Mg (top layer) + Ga (adatom), on GaAs(110)", "sort": "incorporation of an adatom", "process": "epitaxy on GaAs from the vapour, or its doping, pretreatment or contamination", "equation": "Mg (adatom) + Ga (top layer) → Mg (top layer) + Ga (adatom)", "surface": "GaAs(110): unreconstructed, and the face of cleavage rather than the usual one of growth. It is clean.", "series": [{"series": "incorporation of an adatom, as the dopant changes (its sublattice: cation sites; crystal: GaAs; face: (110); cover: none)", "what_changes": "the dopant", "here": "Mg"}, {"series": "incorporation of an adatom, as the crystal changes (dopant: Mg; its sublattice: cation sites; face: (110); cover: none)", "what_changes": "the crystal", "here": "GaAs"}], "method": {"slab": "The slab has 5 atomic layers, and was built at the bulk's r²SCAN+rVV10 lattice constants. Its lowest layer is held, as is the underside's ending of H. The top's reconstruction and cover were chosen, and weren't tested against others. For this record DFT relaxed all but the 24 held atoms of the slab's 73 (Ga₃₀MgAs₃₀H₁₂), in a periodic cell of 11.98 by 11.30 Å at 90° (1.35 nm²) that is 25 Å high.", "dft": "Plane-wave PAW DFT in our DFT code, with a cutoff of 510 eV (around which the plane waves fade out), a 2×2 mesh of k-points shifted from Γ by 0.5 and 0.5 of a step, Gaussian smearing of 0.02 eV and a dipole correction. Structures were converged on r²SCAN+rVV10's own forces, to 0.03 eV/Å unless a doubt says otherwise, by our optimiser, in which a learned potential only chooses the next point. Each energy is then a single point with a search for lower electronic states, magnetic ones included. The values in HSE06-D3(BJ), rev-vdW-DF2, RPBE and ωB97M-V are such single points on r²SCAN+rVV10's structures, and not those methods' own minima or saddles. RPBE has no dispersion term, so can put a state that dispersion binds, as it does a large adsorbed molecule, far too high.", "search": "Where a state's sites or forms were searched, that was done with the potential PET-MAD (PET-MAD-S 1.6, learned from r²SCAN without spin), with D3(BJ) added. DFT relaxed the lowest few, and its lowest is given, passing over any that were seen to have split or swapped atoms. A lower form may exist.", "warnings": "The optimiser's points go through the program's interface for dynamics, which can warn of a trajectory's energy whenever the search jumps to an unrelated structure. A real change of electronic state at a given structure shows against its single point, and is then listed as a doubt."}, "known_errors": ["This sort of energy hasn't been checked against measurements.", "On our structures, mostly of non-metals, VASP's single points repeated 133 of r²SCAN+rVV10's barriers to 0.008 eV on average (1% of their mean size), and 159 reaction energies to 0.012 eV (1%). A finer k-mesh moved such values by under 0.01 eV on average (under 1%), and by 0.17 eV at most.", "Energies are electronic ones, extrapolated to no smearing, with no zero-point, thermal or entropy terms and no spin–orbit coupling. They hold for this slab and coverage, and the slab's size wasn't varied for this case."], "values": [{"quantity": "incorporation energy", "definition": "The change in energy as an adatom of Mg and one Ga atom of the top layer swap roles, which is negative where that is favoured. Each adatom is in the lowest place that was found near the site, other than those in which it enters the lattice, which can be lower. No path between the two was calculated.", "eV": {"r²SCAN+rVV10": -0.4, "HSE06-D3(BJ)": -0.41, "rev-vdW-DF2": -0.37, "RPBE": -0.35, "ωB97M-V": -0.46}, "agreement": "The slab's 4 methods with dispersion agree on the sign, and span 0.09 eV, or 23% of r²SCAN+rVV10's value. RPBE, without dispersion, has the same sign as r²SCAN+rVV10."}], "states": {"about": "All of these are r²SCAN+rVV10's, unless a key names another method. An atom's number is its place in the cell, and a bonded neighbour is any atom within about 1.3 times the sum of the covalent radii, which at a saddle can be a mere contact. A slab's gap and edges are those of the whole thin slab at its k-points, surface states and underside included, so they aren't the material's own. Those points omit Γ, so they can overstate even the slab's gap, and serve only to compare states. The dipole is the whole cell's, and is positive where its positive end is on top.", "each": [{"state": "Mg as an adatom", "formula": "Ga₃₀MgAs₃₀H₁₂", "forms_relaxed_by_dft": 2, "bonded_neighbours_Å": {"Mg73": "Ga5 2.59, As8 2.75, As9 2.75, As17 3.20", "Ga5": "As3 2.50, As2 2.50, As17 2.57, Mg73 2.59"}, "bader_charges_e": {"Mg73": 1.39, "Ga5": 0.0}, "gap_eV": {"r²SCAN+rVV10": 1.34, "HSE06-D3(BJ)": 1.68}, "band_edges_from_the_vacuum_eV": {"r²SCAN+rVV10": {"highest_filled": -4.76, "lowest_empty": -3.42}, "HSE06-D3(BJ)": {"highest_filled": -4.9, "lowest_empty": -3.22}}, "dipole_e_Å": 0.13, "positions_Å": "As2 4.02 1.16 15.55; As3 7.96 1.16 15.55; Ga5 5.99 2.69 15.48; As8 4.05 6.87 15.38; As9 7.93 6.87 15.38; As17 5.99 4.04 13.29; Mg73 5.99 5.15 16.29"}, {"state": "Mg in the top layer, and the Ga atom that it displaced as an adatom nearby", "formula": "Ga₃₀MgAs₃₀H₁₂", "forms_relaxed_by_dft": 6, "bonded_neighbours_Å": {"Ga73": "As2 2.59, As1 2.73, As22 3.04, Ga10 2.60", "Mg5": "As3 2.54, As17 2.56, As2 2.63"}, "bader_charges_e": {"Ga73": 0.45, "Mg5": 1.56}, "gap_eV": {"r²SCAN+rVV10": 1.65, "HSE06-D3(BJ)": 2.03}, "band_edges_from_the_vacuum_eV": {"r²SCAN+rVV10": {"highest_filled": -5.18, "lowest_empty": -3.53}, "HSE06-D3(BJ)": {"highest_filled": -5.34, "lowest_empty": -3.31}}, "dipole_e_Å": 0.09, "positions_Å": "As1 0.09 1.17 15.37; As2 3.78 1.06 15.46; As3 8.12 0.88 15.65; Mg5 6.08 2.28 15.12; Ga10 1.96 -3.09 15.07; As17 5.96 4.14 13.36; As22 1.99 -1.54 13.14; Ga73 1.97 -0.69 16.06"}]}, "run_times": ["relaxations with the learned potential PET-MAD and D3(BJ), 2 runs (73 atoms): 78 to 124 s each on 8 vCPUs (AMD EPYC).", "r²SCAN+rVV10 relaxation in our DFT code, with the learned potential PET-MAD choosing the steps, 8 runs (73 atoms): 68 to 349 s each on 16 vCPUs (AMD EPYC, Intel Xeon).", "r²SCAN+rVV10 single point in our DFT code, with a search for lower electronic states, 8 runs (73 atoms): 109 to 338 s each on 16 vCPUs (AMD EPYC, Intel Xeon).", "rev-vdW-DF2 single point in our DFT code, with a search for lower electronic states, 2 runs (73 atoms): 132 to 133 s each on 16 vCPUs (Intel Xeon).", "RPBE single point in our DFT code, with a search for lower electronic states, 2 runs (73 atoms): 132 to 172 s each on 16 vCPUs (Intel Xeon).", "HSE06-D3(BJ) single point in our DFT code, with a search for lower electronic states, 2 runs (73 atoms): 23 to 27 s each on one H100.", "ωB97M-V single point in our DFT code, with a search for lower electronic states, 2 runs (73 atoms): 56 to 58 s each on one H100."]}